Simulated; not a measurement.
{"series": "Thermal ALD from Co(CH2CHCH2)(CO)3 and SiH3N(CH3)2", "what_changes": "the film or its face", "about": "These values are gathered from the members' own records, and the series may have further members that aren't given here. A pair of members is compared in the methods that have both. The methods disagree on it if two put it in opposite orders, each by more than any stated margin, and it's otherwise too close to tell if one is within that margin. Signs are counted likewise. A percentage is null where the mean size is within the margin. Agreement between methods doesn't show that they're right.", "quantities": [{"quantity": "the lowest temperature at which the precursor by itself goes on depositing its metal, or a carbide, nitride, oxide or phosphide of it, in K", "methods_and_checks": ["Our own mean-field simulations of thermal ALD on one face of the film, every 25 °C from 50 to 650 °C, with rate constants from plane-wave DFT: rev-vdW-DF2's structures and vibrations, and each functional's single points. Doses are 10 Pa of the precursor for 2 s and 100 Pa of each co-reactant for 10 s. optB88-vdW is close kin to rev-vdW-DF2, and RPBE has no dispersion, which can give a molecule a false barrier to landing. The model has only the film's own surface and buries free carbon only where a quantity says so, so it can miss the decomposition that ends a real window. It assumes that by-products never return, so that an uphill cycle can run, that a dose of Si or B limits itself, and that just one layer of a compound film can react in a cycle, and mixes freely. It also assumes that H and a co-reactant's own species don't crowd the precursor's, though in DFT's layers they do. Many windows rest on that, so a note gives rev-vdW-DF2's value with shared crowding where it differs. Each cycle has its own list of steps, whose choice can change a carbon-bearing precursor's growth hundreds of times, and decide whether there is any. A full layer can jam, since a step's products need their whole size in it, which can give a false lack of growth. Growth can be very sensitive to those sizes: making one residue 7% smaller cut one cycle's a hundredfold, and giving fragments that differ only in H their own sizes, in place of one, moved some onsets by over 200 K, in several functionals alike. Growth counts as the film's where it's near its composition, the precursor doesn't go on depositing with its residues, and no one foreign solid stays favoured, with over one atom a nm² of its foreign elements on the face, through all the doses (in unlimited growth, the precursor's) of the last cycle, or of most of the last ones where they swing. One usually is after some dose, so a real film may be impure. Growth doesn't count as self-limited where a longer dose of the precursor, or of a co-reactant with Al or Zn, was found to raise the deposit steeply, to several layers. All four functionals put every checked deposition from a halide, a carbonyl or RuO4 too far uphill, by about half of its enthalpy's mean size, so a lack of growth, or etching, may be false even where they agree. This model missed our pass mark against published processes (70% of each outcome right, and temperatures within 50 K, better than guessing their median and 75% in order). So did an earlier version, whose cases guided its changes. It ran at its own doses, on flat faces, and is fitted to no case, but wasn't built blind to any. Growth counted, self-limited or not, at any temperature that the paper tried, unless one foreign solid stayed favoured. The figures are rev-vdW-DF2's. Its new cases are too few for a pass. Of 6 processes that grew the metal, it grew it in 3, but all of those are just old cases with one more dose. In 6 that grew an oxide or a nitride, it grew no metal, but nothing else either. For 7 precursors, its temperatures of decomposition were a mean 219 K from the published ones (42% of the absolute temperature; +162 K with its sign), or 120 K (23%; +40 K) if their carbon can become graphite, against 85 K for guessing their median. Many of the published ones are only upper bounds, and one is disputed. On the old cases, which are no test of the changes, it grew the metal in 19 of the 24 that did (RPBE in 4, and rev-vdW-DF2 in 2 if every adsorbate crowds every other), and wrongly in 3 of the 11 that didn't. It was off by 78 K (16%; +58 K) in 18 lowest reported temperatures of growth, against 47 K for guessing, and by 267 K (50%; +255 K) in 8 of decomposition, or 126 K (24%; +37 K) with graphite, against 86 K. Temperatures outside 50 to 650 °C count as those ends, and without graphite 9 of the 15 precursors didn't decompose below 650 °C. Most of the processes that grew the metal burn the ligands of Ru, Rh or Ir, and none confirms the model's growth from a chloride, or of a silicide or an aluminide. The model also missed our pass mark on published processes for Co, Cu, Ni, Pt, W and four nitrides, with no silicide or aluminide among them. They were listed beforehand, but the model was then changed after runs on closely related cycles, and a few weren't calculated. In rev-vdW-DF2 it grew the metal in 13 of 15 that did (7 if every adsorbate crowds every other, and 4 in RPBE), though two of those were only a Cu precursor's own decomposition. The count stayed at 13 until more of nitrogen's steps were added, which made it 14, but that came after these results had been seen, so the gain is no test. It grew the metal in just 2 of 12 more that had been set aside as poorer tests. It grew a conducting nitride in 2 of 10 that did, and only from 450 °C. Of 28 that gave an oxide, another nitride or nothing, it wrongly grew the conductor in 11 (4 with that crowding), and nothing in 14. With O₂ or O₃ as the only co-reactant, all 12 processes of Co, Cu, Ni and W really gave oxides, but it gave the metal in 7. It was off by a mean 122 K (23% of the absolute temperature; +89 K with its sign) in 11 lowest reported temperatures of growth, most of all on the nitrides, against 79 K for guessing their median. In 11 temperatures of decomposition, many only bounds and none on Cu or Ni, it was off by 264 K (51%; +264 K), or 135 K (26%; +84 K) with graphite, against 66 K. Those figures count as 650 °C the 2 that didn't grow below that, and the 7 that didn't decompose (1 with graphite)."], "members": [{"member": "CoSi(100)", "note": "With shared crowding, 448 K. Any metal from the precursor by itself grows at this compound face's rates, though it would soon cover the face, so such growth may be false. At 250 °C in rev-vdW-DF2 the deposit rises in step with the precursor's dose, though the precursor alone deposits almost nothing. That run has only the shared steps, and may crowd the precursor's own O, N or Si differently, so either result may be false. The precursor's carbon has no sink in the model's main runs, so any that stays shuts the face, and limits the growth by assumption. A lack of deposition by the precursor alone, or a window's upper end, is therefore no sign that it's stable. In the other limit, if its carbon can also become graphite with no barrier, which may be too easy, the precursor alone first goes on depositing at 200 °C in rev-vdW-DF2. Only bare C atoms and chains become graphite, so any other fragments can jam the face, and delay that by over 100 K.", "rev-vdW-DF2": 548.0, "r²SCAN+rVV10": 673.0, "optB88-vdW": 473.0, "RPBE": 548.0}, {"member": "CoSi₂(110)", "note": "No temperature can be given in rev-vdW-DF2, r²SCAN+rVV10, optB88-vdW and RPBE. With shared crowding, 773 K. The precursor's carbon has no sink in the model's main runs, so any that stays shuts the face, and limits the growth by assumption. A lack of deposition by the precursor alone, or a window's upper end, is therefore no sign that it's stable. In the other limit, if its carbon can also become graphite with no barrier, which may be too easy, the precursor alone first goes on depositing at 475 °C in rev-vdW-DF2. Only bare C atoms and chains become graphite, so any other fragments can jam the face, and delay that by over 100 K."}, {"member": "CoSi₂(111)", "note": "No temperature can be given in RPBE. With shared crowding, 548 K. Any metal from the precursor by itself grows at this compound face's rates, though it would soon cover the face, so such growth may be false. The precursor's carbon has no sink in the model's main runs, so any that stays shuts the face, and limits the growth by assumption. A lack of deposition by the precursor alone, or a window's upper end, is therefore no sign that it's stable. In the other limit, if its carbon can also become graphite with no barrier, which may be too easy, the precursor alone first goes on depositing at 250 °C in rev-vdW-DF2. Only bare C atoms and chains become graphite, so any other fragments can jam the face, and delay that by over 100 K.", "rev-vdW-DF2": 523.0, "optB88-vdW": 573.0}]}, {"quantity": "the lowest temperature at which one dose of the precursor by itself leaves a C atom a nm² in broken ligands, in K", "methods_and_checks": ["Our own mean-field simulations of thermal ALD on one face of the film, every 25 °C from 50 to 650 °C, with rate constants from plane-wave DFT: rev-vdW-DF2's structures and vibrations, and each functional's single points. Doses are 10 Pa of the precursor for 2 s and 100 Pa of each co-reactant for 10 s. optB88-vdW is close kin to rev-vdW-DF2, and RPBE has no dispersion, which can give a molecule a false barrier to landing. The model has only the film's own surface and buries free carbon only where a quantity says so, so it can miss the decomposition that ends a real window. It assumes that by-products never return, so that an uphill cycle can run, that a dose of Si or B limits itself, and that just one layer of a compound film can react in a cycle, and mixes freely. It also assumes that H and a co-reactant's own species don't crowd the precursor's, though in DFT's layers they do. Many windows rest on that, so a note gives rev-vdW-DF2's value with shared crowding where it differs. Each cycle has its own list of steps, whose choice can change a carbon-bearing precursor's growth hundreds of times, and decide whether there is any. A full layer can jam, since a step's products need their whole size in it, which can give a false lack of growth. Growth can be very sensitive to those sizes: making one residue 7% smaller cut one cycle's a hundredfold, and giving fragments that differ only in H their own sizes, in place of one, moved some onsets by over 200 K, in several functionals alike. Growth counts as the film's where it's near its composition, the precursor doesn't go on depositing with its residues, and no one foreign solid stays favoured, with over one atom a nm² of its foreign elements on the face, through all the doses (in unlimited growth, the precursor's) of the last cycle, or of most of the last ones where they swing. One usually is after some dose, so a real film may be impure. Growth doesn't count as self-limited where a longer dose of the precursor, or of a co-reactant with Al or Zn, was found to raise the deposit steeply, to several layers. All four functionals put every checked deposition from a halide, a carbonyl or RuO4 too far uphill, by about half of its enthalpy's mean size, so a lack of growth, or etching, may be false even where they agree. This model missed our pass mark against published processes (70% of each outcome right, and temperatures within 50 K, better than guessing their median and 75% in order). So did an earlier version, whose cases guided its changes. It ran at its own doses, on flat faces, and is fitted to no case, but wasn't built blind to any. Growth counted, self-limited or not, at any temperature that the paper tried, unless one foreign solid stayed favoured. The figures are rev-vdW-DF2's. Its new cases are too few for a pass. Of 6 processes that grew the metal, it grew it in 3, but all of those are just old cases with one more dose. In 6 that grew an oxide or a nitride, it grew no metal, but nothing else either. For 7 precursors, its temperatures of decomposition were a mean 219 K from the published ones (42% of the absolute temperature; +162 K with its sign), or 120 K (23%; +40 K) if their carbon can become graphite, against 85 K for guessing their median. Many of the published ones are only upper bounds, and one is disputed. On the old cases, which are no test of the changes, it grew the metal in 19 of the 24 that did (RPBE in 4, and rev-vdW-DF2 in 2 if every adsorbate crowds every other), and wrongly in 3 of the 11 that didn't. It was off by 78 K (16%; +58 K) in 18 lowest reported temperatures of growth, against 47 K for guessing, and by 267 K (50%; +255 K) in 8 of decomposition, or 126 K (24%; +37 K) with graphite, against 86 K. Temperatures outside 50 to 650 °C count as those ends, and without graphite 9 of the 15 precursors didn't decompose below 650 °C. Most of the processes that grew the metal burn the ligands of Ru, Rh or Ir, and none confirms the model's growth from a chloride, or of a silicide or an aluminide. The model also missed our pass mark on published processes for Co, Cu, Ni, Pt, W and four nitrides, with no silicide or aluminide among them. They were listed beforehand, but the model was then changed after runs on closely related cycles, and a few weren't calculated. In rev-vdW-DF2 it grew the metal in 13 of 15 that did (7 if every adsorbate crowds every other, and 4 in RPBE), though two of those were only a Cu precursor's own decomposition. The count stayed at 13 until more of nitrogen's steps were added, which made it 14, but that came after these results had been seen, so the gain is no test. It grew the metal in just 2 of 12 more that had been set aside as poorer tests. It grew a conducting nitride in 2 of 10 that did, and only from 450 °C. Of 28 that gave an oxide, another nitride or nothing, it wrongly grew the conductor in 11 (4 with that crowding), and nothing in 14. With O₂ or O₃ as the only co-reactant, all 12 processes of Co, Cu, Ni and W really gave oxides, but it gave the metal in 7. It was off by a mean 122 K (23% of the absolute temperature; +89 K with its sign) in 11 lowest reported temperatures of growth, most of all on the nitrides, against 79 K for guessing their median. In 11 temperatures of decomposition, many only bounds and none on Cu or Ni, it was off by 264 K (51%; +264 K), or 135 K (26%; +84 K) with graphite, against 66 K. Those figures count as 650 °C the 2 that didn't grow below that, and the 7 that didn't decompose (1 with graphite)."], "members": [{"member": "CoSi(100)", "note": "With shared crowding, 423 K. Any metal from the precursor by itself grows at this compound face's rates, though it would soon cover the face, so such growth may be false. At 250 °C in rev-vdW-DF2 the deposit rises in step with the precursor's dose, though the precursor alone deposits almost nothing. That run has only the shared steps, and may crowd the precursor's own O, N or Si differently, so either result may be false. The precursor's carbon has no sink in the model's main runs, so any that stays shuts the face, and limits the growth by assumption. A lack of deposition by the precursor alone, or a window's upper end, is therefore no sign that it's stable. In the other limit, if its carbon can also become graphite with no barrier, which may be too easy, the precursor alone first goes on depositing at 200 °C in rev-vdW-DF2. Only bare C atoms and chains become graphite, so any other fragments can jam the face, and delay that by over 100 K.", "rev-vdW-DF2": 398.0, "r²SCAN+rVV10": 423.0, "optB88-vdW": 398.0, "RPBE": 398.0}, {"member": "CoSi₂(110)", "note": "None up to 923 K in RPBE. Perhaps lower in rev-vdW-DF2, r²SCAN+rVV10 and optB88-vdW. The precursor's carbon has no sink in the model's main runs, so any that stays shuts the face, and limits the growth by assumption. A lack of deposition by the precursor alone, or a window's upper end, is therefore no sign that it's stable. In the other limit, if its carbon can also become graphite with no barrier, which may be too easy, the precursor alone first goes on depositing at 475 °C in rev-vdW-DF2. Only bare C atoms and chains become graphite, so any other fragments can jam the face, and delay that by over 100 K.", "rev-vdW-DF2": 323.0, "r²SCAN+rVV10": 323.0, "optB88-vdW": 323.0}, {"member": "CoSi₂(111)", "note": "None up to 923 K in RPBE. Perhaps lower in rev-vdW-DF2, r²SCAN+rVV10 and optB88-vdW. Any metal from the precursor by itself grows at this compound face's rates, though it would soon cover the face, so such growth may be false. The precursor's carbon has no sink in the model's main runs, so any that stays shuts the face, and limits the growth by assumption. A lack of deposition by the precursor alone, or a window's upper end, is therefore no sign that it's stable. In the other limit, if its carbon can also become graphite with no barrier, which may be too easy, the precursor alone first goes on depositing at 250 °C in rev-vdW-DF2. Only bare C atoms and chains become graphite, so any other fragments can jam the face, and delay that by over 100 K.", "rev-vdW-DF2": 323.0, "r²SCAN+rVV10": 323.0, "optB88-vdW": 323.0}], "agreement": {"margin": 25.0, "all methods but RPBE": {"on_each_member's_sign": {"agree": 3, "disagree": 0}, "on_each_pair's_order": {"agree": 2, "disagree": 0, "too_close_to_tell": 1}}, "all methods": {"on_each_member's_sign": {"agree": 3, "disagree": 0}, "on_each_pair's_order": {"agree": 2, "disagree": 0, "too_close_to_tell": 1}}, "r²SCAN+rVV10 against rev-vdW-DF2": {"on_each_member's_sign": {"agree": 3, "disagree": 0}, "on_each_pair's_order": {"agree": 2, "disagree": 0, "too_close_to_tell": 1}, "mean_difference": 8.33, "mean_absolute_difference_as_percent_of_the_mean_size": 2.4, "mean_absolute_difference_in_changes_between_members_as_percent_of_their_mean_size": 33.3}, "optB88-vdW against rev-vdW-DF2": {"on_each_member's_sign": {"agree": 3, "disagree": 0}, "on_each_pair's_order": {"agree": 2, "disagree": 0, "too_close_to_tell": 1}, "mean_difference": 0.0, "mean_absolute_difference_as_percent_of_the_mean_size": 0.0, "mean_absolute_difference_in_changes_between_members_as_percent_of_their_mean_size": 0.0}}}, {"quantity": "the lowest temperature at which the precursor by itself goes on depositing if its carbon can also become graphite with no barrier, in K", "methods_and_checks": ["Our own mean-field simulations of thermal ALD on one face of the film, every 25 °C from 50 to 650 °C, with rate constants from plane-wave DFT: rev-vdW-DF2's structures and vibrations, and each functional's single points. Doses are 10 Pa of the precursor for 2 s and 100 Pa of each co-reactant for 10 s. optB88-vdW is close kin to rev-vdW-DF2, and RPBE has no dispersion, which can give a molecule a false barrier to landing. The model has only the film's own surface and buries free carbon only where a quantity says so, so it can miss the decomposition that ends a real window. It assumes that by-products never return, so that an uphill cycle can run, that a dose of Si or B limits itself, and that just one layer of a compound film can react in a cycle, and mixes freely. It also assumes that H and a co-reactant's own species don't crowd the precursor's, though in DFT's layers they do. Many windows rest on that, so a note gives rev-vdW-DF2's value with shared crowding where it differs. Each cycle has its own list of steps, whose choice can change a carbon-bearing precursor's growth hundreds of times, and decide whether there is any. A full layer can jam, since a step's products need their whole size in it, which can give a false lack of growth. Growth can be very sensitive to those sizes: making one residue 7% smaller cut one cycle's a hundredfold, and giving fragments that differ only in H their own sizes, in place of one, moved some onsets by over 200 K, in several functionals alike. Growth counts as the film's where it's near its composition, the precursor doesn't go on depositing with its residues, and no one foreign solid stays favoured, with over one atom a nm² of its foreign elements on the face, through all the doses (in unlimited growth, the precursor's) of the last cycle, or of most of the last ones where they swing. One usually is after some dose, so a real film may be impure. Growth doesn't count as self-limited where a longer dose of the precursor, or of a co-reactant with Al or Zn, was found to raise the deposit steeply, to several layers. All four functionals put every checked deposition from a halide, a carbonyl or RuO4 too far uphill, by about half of its enthalpy's mean size, so a lack of growth, or etching, may be false even where they agree. This model missed our pass mark against published processes (70% of each outcome right, and temperatures within 50 K, better than guessing their median and 75% in order). So did an earlier version, whose cases guided its changes. It ran at its own doses, on flat faces, and is fitted to no case, but wasn't built blind to any. Growth counted, self-limited or not, at any temperature that the paper tried, unless one foreign solid stayed favoured. The figures are rev-vdW-DF2's. Its new cases are too few for a pass. Of 6 processes that grew the metal, it grew it in 3, but all of those are just old cases with one more dose. In 6 that grew an oxide or a nitride, it grew no metal, but nothing else either. For 7 precursors, its temperatures of decomposition were a mean 219 K from the published ones (42% of the absolute temperature; +162 K with its sign), or 120 K (23%; +40 K) if their carbon can become graphite, against 85 K for guessing their median. Many of the published ones are only upper bounds, and one is disputed. On the old cases, which are no test of the changes, it grew the metal in 19 of the 24 that did (RPBE in 4, and rev-vdW-DF2 in 2 if every adsorbate crowds every other), and wrongly in 3 of the 11 that didn't. It was off by 78 K (16%; +58 K) in 18 lowest reported temperatures of growth, against 47 K for guessing, and by 267 K (50%; +255 K) in 8 of decomposition, or 126 K (24%; +37 K) with graphite, against 86 K. Temperatures outside 50 to 650 °C count as those ends, and without graphite 9 of the 15 precursors didn't decompose below 650 °C. Most of the processes that grew the metal burn the ligands of Ru, Rh or Ir, and none confirms the model's growth from a chloride, or of a silicide or an aluminide. The model also missed our pass mark on published processes for Co, Cu, Ni, Pt, W and four nitrides, with no silicide or aluminide among them. They were listed beforehand, but the model was then changed after runs on closely related cycles, and a few weren't calculated. In rev-vdW-DF2 it grew the metal in 13 of 15 that did (7 if every adsorbate crowds every other, and 4 in RPBE), though two of those were only a Cu precursor's own decomposition. The count stayed at 13 until more of nitrogen's steps were added, which made it 14, but that came after these results had been seen, so the gain is no test. It grew the metal in just 2 of 12 more that had been set aside as poorer tests. It grew a conducting nitride in 2 of 10 that did, and only from 450 °C. Of 28 that gave an oxide, another nitride or nothing, it wrongly grew the conductor in 11 (4 with that crowding), and nothing in 14. With O₂ or O₃ as the only co-reactant, all 12 processes of Co, Cu, Ni and W really gave oxides, but it gave the metal in 7. It was off by a mean 122 K (23% of the absolute temperature; +89 K with its sign) in 11 lowest reported temperatures of growth, most of all on the nitrides, against 79 K for guessing their median. In 11 temperatures of decomposition, many only bounds and none on Cu or Ni, it was off by 264 K (51%; +264 K), or 135 K (26%; +84 K) with graphite, against 66 K. Those figures count as 650 °C the 2 that didn't grow below that, and the 7 that didn't decompose (1 with graphite)."], "members": [{"member": "CoSi(100)", "note": "With shared crowding, 423 K. Any metal from the precursor by itself grows at this compound face's rates, though it would soon cover the face, so such growth may be false. At 250 °C in rev-vdW-DF2 the deposit rises in step with the precursor's dose, though the precursor alone deposits almost nothing. That run has only the shared steps, and may crowd the precursor's own O, N or Si differently, so either result may be false. The precursor's carbon has no sink in the model's main runs, so any that stays shuts the face, and limits the growth by assumption. A lack of deposition by the precursor alone, or a window's upper end, is therefore no sign that it's stable. In the other limit, if its carbon can also become graphite with no barrier, which may be too easy, the precursor alone first goes on depositing at 200 °C in rev-vdW-DF2. Only bare C atoms and chains become graphite, so any other fragments can jam the face, and delay that by over 100 K.", "rev-vdW-DF2": 473.0, "optB88-vdW": 473.0, "RPBE": 523.0}, {"member": "CoSi₂(110)", "note": "No temperature can be given in RPBE. With shared crowding, none. The precursor's carbon has no sink in the model's main runs, so any that stays shuts the face, and limits the growth by assumption. A lack of deposition by the precursor alone, or a window's upper end, is therefore no sign that it's stable. In the other limit, if its carbon can also become graphite with no barrier, which may be too easy, the precursor alone first goes on depositing at 475 °C in rev-vdW-DF2. Only bare C atoms and chains become graphite, so any other fragments can jam the face, and delay that by over 100 K.", "rev-vdW-DF2": 748.0, "r²SCAN+rVV10": 798.0, "optB88-vdW": 723.0}, {"member": "CoSi₂(111)", "note": "No temperature can be given in RPBE. With shared crowding, 548 K. Any metal from the precursor by itself grows at this compound face's rates, though it would soon cover the face, so such growth may be false. The precursor's carbon has no sink in the model's main runs, so any that stays shuts the face, and limits the growth by assumption. A lack of deposition by the precursor alone, or a window's upper end, is therefore no sign that it's stable. In the other limit, if its carbon can also become graphite with no barrier, which may be too easy, the precursor alone first goes on depositing at 250 °C in rev-vdW-DF2. Only bare C atoms and chains become graphite, so any other fragments can jam the face, and delay that by over 100 K.", "rev-vdW-DF2": 523.0, "optB88-vdW": 573.0}]}, {"quantity": "the width of the film's window of self-limited growth up to 400 °C, in K (25 for each temperature in it)", "methods_and_checks": ["Our own mean-field simulations of thermal ALD on one face of the film, every 25 °C from 50 to 650 °C, with rate constants from plane-wave DFT: rev-vdW-DF2's structures and vibrations, and each functional's single points. Doses are 10 Pa of the precursor for 2 s and 100 Pa of each co-reactant for 10 s. optB88-vdW is close kin to rev-vdW-DF2, and RPBE has no dispersion, which can give a molecule a false barrier to landing. The model has only the film's own surface and buries free carbon only where a quantity says so, so it can miss the decomposition that ends a real window. It assumes that by-products never return, so that an uphill cycle can run, that a dose of Si or B limits itself, and that just one layer of a compound film can react in a cycle, and mixes freely. It also assumes that H and a co-reactant's own species don't crowd the precursor's, though in DFT's layers they do. Many windows rest on that, so a note gives rev-vdW-DF2's value with shared crowding where it differs. Each cycle has its own list of steps, whose choice can change a carbon-bearing precursor's growth hundreds of times, and decide whether there is any. A full layer can jam, since a step's products need their whole size in it, which can give a false lack of growth. Growth can be very sensitive to those sizes: making one residue 7% smaller cut one cycle's a hundredfold, and giving fragments that differ only in H their own sizes, in place of one, moved some onsets by over 200 K, in several functionals alike. Growth counts as the film's where it's near its composition, the precursor doesn't go on depositing with its residues, and no one foreign solid stays favoured, with over one atom a nm² of its foreign elements on the face, through all the doses (in unlimited growth, the precursor's) of the last cycle, or of most of the last ones where they swing. One usually is after some dose, so a real film may be impure. Growth doesn't count as self-limited where a longer dose of the precursor, or of a co-reactant with Al or Zn, was found to raise the deposit steeply, to several layers. All four functionals put every checked deposition from a halide, a carbonyl or RuO4 too far uphill, by about half of its enthalpy's mean size, so a lack of growth, or etching, may be false even where they agree. This model missed our pass mark against published processes (70% of each outcome right, and temperatures within 50 K, better than guessing their median and 75% in order). So did an earlier version, whose cases guided its changes. It ran at its own doses, on flat faces, and is fitted to no case, but wasn't built blind to any. Growth counted, self-limited or not, at any temperature that the paper tried, unless one foreign solid stayed favoured. The figures are rev-vdW-DF2's. Its new cases are too few for a pass. Of 6 processes that grew the metal, it grew it in 3, but all of those are just old cases with one more dose. In 6 that grew an oxide or a nitride, it grew no metal, but nothing else either. For 7 precursors, its temperatures of decomposition were a mean 219 K from the published ones (42% of the absolute temperature; +162 K with its sign), or 120 K (23%; +40 K) if their carbon can become graphite, against 85 K for guessing their median. Many of the published ones are only upper bounds, and one is disputed. On the old cases, which are no test of the changes, it grew the metal in 19 of the 24 that did (RPBE in 4, and rev-vdW-DF2 in 2 if every adsorbate crowds every other), and wrongly in 3 of the 11 that didn't. It was off by 78 K (16%; +58 K) in 18 lowest reported temperatures of growth, against 47 K for guessing, and by 267 K (50%; +255 K) in 8 of decomposition, or 126 K (24%; +37 K) with graphite, against 86 K. Temperatures outside 50 to 650 °C count as those ends, and without graphite 9 of the 15 precursors didn't decompose below 650 °C. Most of the processes that grew the metal burn the ligands of Ru, Rh or Ir, and none confirms the model's growth from a chloride, or of a silicide or an aluminide. The model also missed our pass mark on published processes for Co, Cu, Ni, Pt, W and four nitrides, with no silicide or aluminide among them. They were listed beforehand, but the model was then changed after runs on closely related cycles, and a few weren't calculated. In rev-vdW-DF2 it grew the metal in 13 of 15 that did (7 if every adsorbate crowds every other, and 4 in RPBE), though two of those were only a Cu precursor's own decomposition. The count stayed at 13 until more of nitrogen's steps were added, which made it 14, but that came after these results had been seen, so the gain is no test. It grew the metal in just 2 of 12 more that had been set aside as poorer tests. It grew a conducting nitride in 2 of 10 that did, and only from 450 °C. Of 28 that gave an oxide, another nitride or nothing, it wrongly grew the conductor in 11 (4 with that crowding), and nothing in 14. With O₂ or O₃ as the only co-reactant, all 12 processes of Co, Cu, Ni and W really gave oxides, but it gave the metal in 7. It was off by a mean 122 K (23% of the absolute temperature; +89 K with its sign) in 11 lowest reported temperatures of growth, most of all on the nitrides, against 79 K for guessing their median. In 11 temperatures of decomposition, many only bounds and none on Cu or Ni, it was off by 264 K (51%; +264 K), or 135 K (26%; +84 K) with graphite, against 66 K. Those figures count as 650 °C the 2 that didn't grow below that, and the 7 that didn't decompose (1 with graphite)."], "members": [{"member": "CoSi(100)", "note": "Any metal from the precursor by itself grows at this compound face's rates, though it would soon cover the face, so such growth may be false. At 250 °C in rev-vdW-DF2 the deposit rises in step with the precursor's dose, though the precursor alone deposits almost nothing. That run has only the shared steps, and may crowd the precursor's own O, N or Si differently, so either result may be false. The precursor's carbon has no sink in the model's main runs, so any that stays shuts the face, and limits the growth by assumption. A lack of deposition by the precursor alone, or a window's upper end, is therefore no sign that it's stable. In the other limit, if its carbon can also become graphite with no barrier, which may be too easy, the precursor alone first goes on depositing at 200 °C in rev-vdW-DF2. Only bare C atoms and chains become graphite, so any other fragments can jam the face, and delay that by over 100 K. Growth counts as self-limited at 375 to 575 °C in RPBE, though it's unlimited at a lower temperature. Only thresholds tell the two apart, so it may still rise in step with the dose. At 175 °C in r²SCAN+rVV10 the cycles don't settle, but swing, and their mean is given. Such swings need the model's uniform layer, and may not be real.", "rev-vdW-DF2": 0.0, "r²SCAN+rVV10": 0.0, "optB88-vdW": 0.0, "RPBE": 0.0}, {"member": "CoSi₂(110)", "note": "The precursor's carbon has no sink in the model's main runs, so any that stays shuts the face, and limits the growth by assumption. A lack of deposition by the precursor alone, or a window's upper end, is therefore no sign that it's stable. In the other limit, if its carbon can also become graphite with no barrier, which may be too easy, the precursor alone first goes on depositing at 475 °C in rev-vdW-DF2. Only bare C atoms and chains become graphite, so any other fragments can jam the face, and delay that by over 100 K.", "rev-vdW-DF2": 0.0, "r²SCAN+rVV10": 0.0, "optB88-vdW": 0.0, "RPBE": 0.0}, {"member": "CoSi₂(111)", "note": "Any metal from the precursor by itself grows at this compound face's rates, though it would soon cover the face, so such growth may be false. The precursor's carbon has no sink in the model's main runs, so any that stays shuts the face, and limits the growth by assumption. A lack of deposition by the precursor alone, or a window's upper end, is therefore no sign that it's stable. In the other limit, if its carbon can also become graphite with no barrier, which may be too easy, the precursor alone first goes on depositing at 250 °C in rev-vdW-DF2. Only bare C atoms and chains become graphite, so any other fragments can jam the face, and delay that by over 100 K. In rev-vdW-DF2 at 400 °C a dose converts or removes nearly all of the main solid in the one layer within reach, so with a deeper reach it might go on.", "rev-vdW-DF2": 0.0, "r²SCAN+rVV10": 0.0, "optB88-vdW": 0.0, "RPBE": 0.0}], "agreement": {"margin": 25.0, "all methods but RPBE": {"on_each_member's_sign": {"agree": 0, "disagree": 0, "too_close_to_tell": 3}, "on_each_pair's_order": {"agree": 0, "disagree": 0, "too_close_to_tell": 3}}, "all methods": {"on_each_member's_sign": {"agree": 0, "disagree": 0, "too_close_to_tell": 3}, "on_each_pair's_order": {"agree": 0, "disagree": 0, "too_close_to_tell": 3}}, "r²SCAN+rVV10 against rev-vdW-DF2": {"on_each_member's_sign": {"agree": 0, "disagree": 0, "too_close_to_tell": 3}, "on_each_pair's_order": {"agree": 0, "disagree": 0, "too_close_to_tell": 3}, "mean_difference": 0.0, "mean_absolute_difference_as_percent_of_the_mean_size": null, "mean_absolute_difference_in_changes_between_members_as_percent_of_their_mean_size": null}, "optB88-vdW against rev-vdW-DF2": {"on_each_member's_sign": {"agree": 0, "disagree": 0, "too_close_to_tell": 3}, "on_each_pair's_order": {"agree": 0, "disagree": 0, "too_close_to_tell": 3}, "mean_difference": 0.0, "mean_absolute_difference_as_percent_of_the_mean_size": null, "mean_absolute_difference_in_changes_between_members_as_percent_of_their_mean_size": null}, "RPBE against rev-vdW-DF2": {"on_each_member's_sign": {"agree": 0, "disagree": 0, "too_close_to_tell": 3}, "on_each_pair's_order": {"agree": 0, "disagree": 0, "too_close_to_tell": 3}, "mean_difference": 0.0, "mean_absolute_difference_as_percent_of_the_mean_size": null, "mean_absolute_difference_in_changes_between_members_as_percent_of_their_mean_size": null}}}]}